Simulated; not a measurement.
{"film": "amorphous InGaZnO₄", "defect": "one added F", "series": "Added F atoms in amorphous InGaZnO₄, from site to site", "method": "Plane-wave PAW DFT in our DFT code, at the one k-point (¼, ¼, ¼) and at the film's own fixed lattice. r²SCAN found the structures, with the middle of a smooth cutoff at 330 eV in the searches and then at 540 eV. HSE06, DD-PBE0 and HISS are single points at those structures, at 510 eV. DD-PBE0 has 1/ε∞ = 0.276 of exact exchange, by the film's calculated ε∞, and HISS is a double range-separated hybrid. An even number of electrons was relaxed without spin, and then tested for a lower magnetic state in r²SCAN, but not in the hybrids. \"HSE06, relaxed\" is no single point, but has each structure converged again in HSE06. At each charge DFT relaxed starting structures about the site. Where a first round of those gave a form of the wanted sort, with an even number of electrons, a learned potential proposed more. The lowest form of that sort was taken, which needn't be the lowest in the cell. Where hops were searched, it then settled, step by step, into any lower minimum that it reaches with its charge kept, either over less than 0.2 eV or, if that minimum is no hop away, by a way no higher than its lowest hop. The film wasn't annealed about it. Only the ion F⁻ was searched, between the film's atoms or in the place of an O that it pushes out. The first starts lay within about 3.5 Å of the chosen O, and were followed wherever they relaxed to. A hop moves the defect by over 1.5 Å, or changes which anions are bonded to each other. It keeps its charge all the way, and in r²SCAN has a barrier back of at least 0.15 eV. Ways on which the charge leaves for a band weren't aimed at, and don't count. A move of under 2.5 Å counts only if the ion both loses a metal and gains one. Changing places with an O was hardly searched. A hop may only cross the void that it's in, and leaving that can take several times as much, so the lowest doesn't show how mobile it is. A hop's barrier is r²SCAN's highest saddle over the start, with no zero-point energy or correction for images. Where it has several, those within 0.1 eV of that one were tested too, and some lower ones, as where its prefactor is large. Its rate adds the waiting time over any of them that lengthens the wait by a quarter or more in some method. An untested one may still be the slowest. A rate is along that one way, and counts no time in any minimum but the start. A hop's end may fall further. A single hop may be undone, so these aren't the activation energies of diffusion. Climbing-image nudged elastic bands (NEBs) ran towards the likeliest neighbouring minima. A saddle was sought at each hump, and any that converged was relaxed down both sides, until saddles, or NEBs with no hump, joined the two ends, or a few rounds had run. The lowest hops found are given, with each sort of end in turn. Rates are from harmonic transition-state theory with quantum modes and no thermal expansion, times Skodje and Truhlar's tunnelling factor for a parabolic barrier. A prefactor is one saddle's rate divided by exp(−barrier/kT), so it includes the zero-point energy, which the barrier leaves out. Every method's rate has r²SCAN's prefactor, in which any other mode within 15 cm⁻¹ of zero counts as 15. The modes are the whole cell's, at the lower cutoff. Structures and charges are r²SCAN's. A way that was still unjoined after a few rounds of NEBs was dropped, unless those put it under every joined hop, in which case more were run. In, Ga and Zn count as bonded to O, F or N within 2.65, 2.35 and 2.5 Å, and to Cl within 0.35 more. Two anions are bonded within 2.1 Å, or 2.3 with Cl. A metal's count of O leaves out an added O₂. Its bond to O is broken or made if it passes that length by 0.15 Å on both sides.", "film's_making": "The film is modelled by 8 cubic, periodic and stoichiometric cells of 168 atoms, with no surface and no hydrogen of their own. A learned potential cooled each from a melt, at 10 K/ps from 1,900 to 700 K, at no pressure. r²SCAN relaxed the cells to zero pressure, though a cube keeps a shear stress of about 1 GPa, and aged them: it put a vacancy (neutral, and +2) or a proton at each O, or a hydride beside each metal atom, relaxed, undid that and relaxed again, and kept any form that was over 0.04 eV lower with no O–O or metal–metal bond. A wider search can still find lower ones. A sputtered or ALD film isn't made so, and its structure may differ.", "known_errors": "At 14 sites of seven such defects in two compositions, r²SCAN's search was repeated with about twice the starts and paths. Two, of F and Cl in an O's place, found lower starts and hadn't ended. Of the others' 14 lowest barriers, eight stayed within 0.05 eV, and six fell, by 3 to 23%, so a lower hop is often missed. Converged again in cells four times as large, in r²SCAN at the lower cutoff, 13 barriers moved by 0.06 eV (root mean square; 4% of their mean), and one of them by about 20%. Another, which moves 26 atoms, didn't converge there. At the same structures, 94 r²SCAN barriers, none of them O₂'s, differed in VASP by 0.05 eV (root mean square; 4% of their mean), and the oxide ion's by 9%. Against the RPA at the same structures, 131 barriers of F, Cl, N₂ and the oxide ion differed by 8% in r²SCAN, 4% in HSE06, 5% in DD-PBE0 and 14% in HISS (root mean squares, over their mean of 1.3 eV). These defects' prefactors weren't tested, and nor was the harmonic approximation.", "lab_check": "We know of no measured barrier or rate that is surely this defect's, so these values are unchecked.", "cell": {"atoms": "In24 Ga24 Zn24 O96", "side_Å": 12.96, "film's_density_g/cm³": 5.84}, "site": "cell 4, site 130, an O that was chosen at random, apart from its cell's others", "charges": [{"charge": "−1", "start": {"it_is": "a fluoride ion", "its_anions": [{"atom": "F", "its_metals_(and_how_many_O_each_has)": "In at 2.10 Å (4 O), Zn at 2.24 Å (4 O), In at 2.32 Å (5 O)", "Bader_charge_e": -0.8}]}, "search": "42 relaxations at neighbouring places, 26 NEBs and 30 saddles, some of which may be the same", "hops": [{"hop": "F moves to another place", "its_move_Å": 1.52, "its_metals": {"kept": "In2", "lost": "Zn", "gained": "Zn"}, "saddles_on_the_way": 2, "at_the_highest": "a rearrangement on the way", "film's_change": {"furthest_move": "F by 1.52 Å", "move_over_0.5_Å": "1 F, 4 O, 3 Zn, 1 In and 2 Ga", "bonds_broken": "4 Zn–O", "bonds_made": "1 In–O, 1 Ga–O and 3 Zn–O"}, "saddle": {"its_unstable_mode_moves_most": "Zn", "its_anions": [{"atom": "F", "its_metals_(and_how_many_O_each_has)": "In at 2.10 Å (5 O), Zn at 2.20 Å (3 O), In at 2.31 Å (5 O)", "Bader_charge_e": -0.8}], "moving_O's_metals": "Ga at 1.80 Å (4 O), Ga at 1.90 Å (5 O)", "atoms_within_3.5_Å_of_the_moving_O_xyz": "O 0.00 0.00 0.00; Ga -1.55 -0.27 0.86; Ga 0.25 1.14 -1.50; O 1.53 -0.19 -2.20; Zn 1.09 1.59 1.93; Zn -0.13 -2.67 -0.57; Zn 2.40 -1.30 -0.94; O -0.60 2.34 1.71; O -1.30 2.31 -1.33; O 1.51 2.43 -1.16; O -1.52 -1.01 2.51; O -2.81 1.12 0.87; O -0.88 -2.10 -2.24; O 1.63 -2.77 0.12; O -2.80 -1.57 0.25; Ga -1.84 2.64 0.41; Ga 0.21 -0.99 -3.22; O -0.68 0.67 -3.25; Zn 2.98 1.63 -0.33", "imaginary_wavenumber_cm⁻¹": 75}, "end": {"it_is": "a fluoride ion", "its_anions": [{"atom": "F", "its_metals_(and_how_many_O_each_has)": "In at 2.09 Å (5 O), Zn at 2.23 Å (4 O), In at 2.26 Å (5 O)", "Bader_charge_e": -0.8}]}, "end_over_the_start_eV": {"r²SCAN": 0.67, "HSE06": 0.72, "DD-PBE0": 0.73, "HISS": 0.8, "HSE06, relaxed": 0.73}, "barrier_eV": {"r²SCAN": 1.01, "HSE06": 1.02, "DD-PBE0": 1.02, "HISS": 1.05, "HSE06, relaxed": 1.02}, "barrier's_range_across_methods": {"eV": 0.04, "percent_of_their_mean": 4}, "zero-point_change_eV": 0.01, "other_saddles_that_slow_it": [{"over_r²SCAN's_highest_eV": {"r²SCAN": -0.02, "HSE06": -0.05, "DD-PBE0": -0.05, "HISS": -0.09}, "imaginary_wavenumber_cm⁻¹": 36, "zero-point_change_eV": 0.02, "prefactor_THz": {"100 °C": 0.97, "250 °C": 1.1, "400 °C": 1.2}}], "rates": {"100 °C": {"prefactor_THz": 2.6, "log10_of_the_rate_per_second": {"r²SCAN": -1.6, "HSE06": -1.6, "DD-PBE0": -1.6, "HISS": -1.8, "HSE06, relaxed": -1.6}, "range_in_decades": 0.3}, "250 °C": {"prefactor_THz": 2.8, "log10_of_the_rate_per_second": {"r²SCAN": 2.3, "HSE06": 2.3, "DD-PBE0": 2.3, "HISS": 2.2, "HSE06, relaxed": 2.3}, "range_in_decades": 0.1}, "400 °C": {"prefactor_THz": 2.8, "log10_of_the_rate_per_second": {"r²SCAN": 4.5, "HSE06": 4.5, "DD-PBE0": 4.5, "HISS": 4.4, "HSE06, relaxed": 4.5}, "range_in_decades": 0.1}}, "notes": ["Its rates count the other saddle given too, while the barrier and the prefactor beside them are those of r²SCAN's highest alone. A height over it is from single points at both saddles, as the search left them, with spin tested only at a narrow gap. Relaxed HSE06 takes HSE06's."]}, {"hop": "F moves to another place", "its_move_Å": 3.38, "its_metals": {"kept": "Zn", "lost": "In2", "gained": "Zn2"}, "saddles_on_the_way": 1, "film's_change": {"furthest_move": "F by 3.37 Å", "move_over_0.5_Å": "1 F, 2 Zn and 2 O", "bonds_broken": "4 Zn–O", "bonds_made": "2 Zn–O"}, "saddle": {"its_unstable_mode_moves_most": "F", "its_anions": [{"atom": "F", "its_metals_(and_how_many_O_each_has)": "Zn at 2.03 Å (4 O), In at 2.53 Å (4 O)", "Bader_charge_e": -0.81}], "atoms_within_3.5_Å_of_the_moving_F_xyz": "F 0.00 0.00 0.00; Zn -1.65 0.91 -0.76; O -2.23 -0.93 0.06; In -0.92 -2.17 -0.93; Zn -1.57 -0.89 1.82; O 2.37 0.34 -1.13; O 0.84 -2.58 -0.01; Zn 2.40 -1.39 -0.10; O -0.57 1.55 -2.27; O -2.06 2.35 0.63; O -0.95 0.32 3.05; In 1.25 0.75 -2.91; Ga 2.92 1.86 -0.34; Zn -1.03 2.18 2.53", "imaginary_wavenumber_cm⁻¹": 109}, "end": {"it_is": "a fluoride ion", "its_anions": [{"atom": "F", "its_metals_(and_how_many_O_each_has)": "Zn at 2.11 Å (3 O), Zn at 2.15 Å (4 O), Zn at 2.19 Å (4 O)", "Bader_charge_e": -0.8}]}, "end_over_the_start_eV": {"r²SCAN": 0.79, "HSE06": 0.67, "DD-PBE0": 0.67, "HISS": 0.63, "HSE06, relaxed": 0.67}, "barrier_eV": {"r²SCAN": 1.27, "HSE06": 1.18, "DD-PBE0": 1.18, "HISS": 1.17, "HSE06, relaxed": 1.18}, "barrier's_range_across_methods": {"eV": 0.1, "percent_of_their_mean": 8}, "zero-point_change_eV": 0.02, "rates": {"100 °C": {"prefactor_THz": 5.8, "log10_of_the_rate_per_second": {"r²SCAN": -4.3, "HSE06": -3.1, "DD-PBE0": -3.2, "HISS": -3.0, "HSE06, relaxed": -3.1}, "range_in_decades": 1.3}, "250 °C": {"prefactor_THz": 6.8, "log10_of_the_rate_per_second": {"r²SCAN": 0.6, "HSE06": 1.5, "DD-PBE0": 1.4, "HISS": 1.6, "HSE06, relaxed": 1.5}, "range_in_decades": 1.0}, "400 °C": {"prefactor_THz": 7.2, "log10_of_the_rate_per_second": {"r²SCAN": 3.4, "HSE06": 4.1, "DD-PBE0": 4.0, "HISS": 4.1, "HSE06, relaxed": 4.1}, "range_in_decades": 0.7}}}], "barriers_of_the_other_hops_that_were_found,_in_r²SCAN_at_the_lower_cutoff_eV": [1.53, 1.75, 2.06, 2.64], "notes": ["While its hops were searched, it settled 0.16 eV under the first search's lowest form, in r²SCAN, and they start from there."]}], "note_on_the_runs": "A run of rough relaxations has up to four, with the time of all and the steps of the longest.", "run_times": ["rough r²SCAN relaxations of a search, in our DFT code, 12 runs (169 atoms): 119 to 3,256 s each on 4 vCPUs (AMD EPYC, Intel Xeon).", "rough r²SCAN bands, with their saddles and descents, in our DFT code, 26 runs (169 atoms): 331 to 11,295 s each on 4 vCPUs (AMD EPYC, Intel Xeon).", "r²SCAN saddle search and single point, in our DFT code, 2 runs (169 atoms): 241 to 249 s each on 8 vCPUs (AMD EPYC).", "single points in HSE06, DD-PBE0, HISS, with the search for lower states, in our DFT code, 4 runs (169 atoms): 45 to 78 s each on one H100.", "HSE06 saddle search and single point, in our DFT code, 2 runs (169 atoms): 31 to 39 s each on one H100.", "r²SCAN relaxation and single point, in our DFT code, 2 runs (169 atoms): 206 to 262 s each on 8 vCPUs (AMD EPYC).", "HSE06 relaxation and single point, in our DFT code, 2 runs (169 atoms): 28 to 30 s each on one H100.", "the whole cell's rough r²SCAN force constants, by finite differences, in our DFT code, 4 runs (169 atoms): 221 to 285 s each on one H100.", "single points in r²SCAN, HSE06, DD-PBE0, HISS, with the search for lower states, in our DFT code, 2 runs (169 atoms): 46 to 84 s each on one H100."]}